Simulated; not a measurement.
{"reaction": "HfCpCl3 + SiF(OH)(OSiH3)2 → Hf(OSiF(OSiH3)2)Cl3 + CpH", "site": "SiF(OH)(OSiH3)2 stands for a silanol beside a fluoride. The surface is silica.", "what": "Exchange. It breaks Hf–C and H–O, and makes Hf–O and H–C.", "abbreviations": {"CpH": "cyclopentadiene, C5H6", "Cp": "cyclopentadienyl, C5H5"}, "about": "In area-selective deposition, unwanted growth often starts at a few sites or flaws of the surface that should stay bare. This is one first reaction at such a site, of a precursor, a fragment of one, an inhibitor, a co-reactant or a by-product. The second reactant is a small molecule that stands for one site of a surface, and its other groups only cap the bonds that would go on into the solid. It's free in the gas, so it lacks the solid's stiffness, crowding and neighbouring sites, and a cap that bends round and binds can set a value or a trend. Each molecule is taken as a monomer, though some dimerise, as many of Al's do. The entropies and rates are those of two free molecules, so they don't give a chance of sticking to a surface. The reaction was listed by rule, so the same pair may react faster in another way, and its molecules may never have been made. A complex may be held by a cap, and needn't be the lowest. Formulas show which atoms were joined at the start, and no multiple bonds.", "method": {"program": "PySCF 2.15.1, in Gaussian basis sets with density fitting. Elements beyond Kr have scalar-relativistic core potentials, and lighter ones no relativity.", "search": "The learned potential OrbMol-v2 searched each molecule's shapes, conformers and spins. It sought the path from random guesses with the bonds half made, and by drawing the free molecules together, and followed each saddle down on both sides. Isomers of one complex are taken to interconvert freely.", "structures": "The lowest few forms of each molecule and the lowest path's saddles were relaxed in ωB97X-D3(BJ), in def2-TZVP with def2-SVP on C and H. So were that path's intermediates, and the reactants' complex and the deepest one where the potential binds them by over 34 kJ/mol, in one whole spin. That functional also gave the harmonic vibrations (by finite differences), the dipoles, the Mayer bond orders and the Hirshfeld charges, whose free atoms are spherical, spin-restricted Hartree–Fock ones.", "energies": "Single points on those structures in def2-TZVPD, with no counterpoise correction. ωB97M-V is the main method, and each molecule has the spin that is lowest in it. Open shells are unrestricted, and so is a singlet saddle, pair's complex or molecule with a partly filled d shell, where ωB97X-D3(BJ) finds that lower. Those states were tested for stability only in that functional, from which the others start. The d⁰ molecules of Cr, Ru and Os were tested too, unless a doubt says otherwise, but are taken as open shells only where all four functionals prefer that by 8 kJ/mol or more, since exact exchange favours it. Other singlet molecules are restricted and untested. r²SCAN has no exact exchange, and usually puts barriers too low. Spin–orbit coupling is left out, but for the levels of free O, OH and halogen atoms, which are from separate first-order PBE0 runs in our DFT code.", "thermal_terms": "Ideal gases at 1 bar, of rigid rotors with unscaled harmonic vibrations, each in one conformer. The entropy of modes under about 100 cm⁻¹ is damped by Grimme's formula. All the methods share these terms.", "rates": "Transition-state theory from the free reactants over each saddle, with Eckart's tunnelling. That is in series with their meeting, as hard spheres 5 Å across, and with the products' parting, by detailed balance with such a meeting (or for a single product, with its falling apart at kT/h). They're forward rates, in the limit of high pressure, with any complex in a steady state. An error of 10 kJ/mol changes one eightfold at 300 °C. The shared entropies' error can be tenfold too, and isn't in the spread."}, "known_errors": ["Against measurements on small molecules, ωB97M-V missed three of our five marks. Its reaction enthalpies are off by 7 kJ/mol on average (8%) in 27 cases with no transition metal, which passed, and by 20 (24%) in 14 with one, which missed. Its 16 rates of abstraction are off threefold on average, which passed. Its 12 other rates are off twentyfold, and their changes between like cases by 106%, which missed. The worst are its only two of transition metals: Ti(NMe2)4 with NH3 is ten million times too slow, for no known reason, and Fe(CO)4 with H2, which changes spin, 20,000 times too fast. Its 20 activation energies are off by 7 kJ/mol (42%), which missed. In that order CCSD(T), which lacks that Ti case, is off by 6%, 16%, elevenfold, eightfold and 21%. Four more cases have no calculated rate. Nearly all the rates are of silanes and germanes, and none is of Mo, W, Ru, Rh or Ir, nor of an exchange between centres, a silylation, an addition to an oxo or a transfer of O.", "In 47 random cases with a rate, most of them small, a separate search from other random starts gave one over ten times higher in 1 (2%), by 300,000 times, and over ten times lower in 2.", "DFT refines only the potential's lowest saddle for a stage, unless that fails. ", "No site's model was checked against a measurement on a surface. So a small difference between two sites may be chance."], "molecules": {"HfCpCl3": {"spin": "singlet", "reacting_bonds": ["Hf–C 2.47 Å, order 0.37; summed over that group's 5 donor atoms, 1.82"], "charges_e": ["Hf +0.56"], "dipole_D": 4.32, "symmetry_number": 1}, "SiF(OH)(OSiH3)2": {"spin": "singlet", "reacting_bonds": ["H–O 0.96 Å, order 0.93"], "dipole_D": 1.27, "symmetry_number": 1}, "Hf(OSiF(OSiH3)2)Cl3": {"spin": "singlet", "reacting_bonds": ["Hf–O 1.92 Å, order 1.07"], "charges_e": ["Hf +0.71"], "dipole_D": 1.37, "symmetry_number": 1}, "CpH": {"spin": "singlet", "reacting_bonds": ["H–C 1.11 Å, order 0.92"], "dipole_D": 0.49, "symmetry_number": 2}}, "reaction_enthalpy_at_298_K_kJ_mol": {"ωB97M-V": 9.0, "PW6B95-D3(BJ)": 9.0, "PBE0-D3(BJ)": 11.7, "r²SCAN-D4": 3.7, "range": "8.0 kJ/mol, 96% of their mean size", "signs": "agree"}, "of_which_zero_point_kJ_mol": -1.2, "reaction_entropy_at_298_K_J_mol_K": -36.1, "ωB97M-V_reaction_free_energy_at_1_bar_kJ_mol": {"100 °C": 22.6, "200 °C": 26.5, "300 °C": 30.6, "400 °C": 34.7}, "paths": [{"whole_spin": "singlet", "tries": 224, "path": "The lowest found. A lower one may exist.", "stages": [{"saddle_between": "the reactants' complex and the products' complex, by descents on the potential, whose saddle is like this one", "imaginary_mode_cm-1": "1246i", "enthalpy_over_the_free_reactants_at_298_K_kJ_mol": {"ωB97M-V": 52.5, "PW6B95-D3(BJ)": 48.8, "PBE0-D3(BJ)": 45.6, "r²SCAN-D4": 36.4, "range": "16.1 kJ/mol, 35% of their mean size", "signs": "agree"}, "of_which_zero_point_kJ_mol": -7.7, "entropy_at_298_K_J_mol_K": -246.0, "parting": ["Hf–C 2.50 Å, order 0.43; summed over that group's 5 donor atoms, 0.81", "H–O 1.23 Å, order 0.37"], "forming": ["Hf–O 2.09 Å, order 0.63", "H–C 1.41 Å, order 0.46"], "other_bonds_between_the_two": ["Hf–Si 3.56 Å, order 0.13", "Hf–H 2.37 Å, order 0.18"], "charge_on_the_first_reactants_atoms_e": 0.03, "structure_Å": "Hf 0.00 0.00 0.00; C 0.79 -0.64 -2.95; H -0.11 -0.74 -3.55; C 1.82 0.33 -3.13; H 1.96 0.95 -4.02; C 2.82 0.08 -2.12; H 3.75 0.65 -2.00; C 2.36 -0.93 -1.28; H 2.89 -1.35 -0.42; C 1.08 -1.37 -1.79; H 0.53 -2.25 -1.44; Cl 0.62 -1.69 1.53; Cl -0.73 1.64 1.57; Cl -2.10 -0.65 -0.77; O 0.53 1.60 -1.24; H 1.11 1.13 -2.22; Si 0.91 3.17 -0.91; F 1.71 3.68 -2.19; O -0.37 4.09 -0.72; Si -2.01 4.08 -0.50; H -2.58 5.13 -1.37; H -2.32 4.38 0.92; H -2.55 2.76 -0.89; O 1.93 3.22 0.34; Si 2.53 2.10 1.37; H 2.03 0.75 0.97; H 4.00 2.04 1.21; H 2.14 2.37 2.76"}], "lowest_complexes_found": [{"what": "the reactants' complex", "enthalpy_over_the_free_reactants_at_298_K_kJ_mol": {"ωB97M-V": -60.7, "PW6B95-D3(BJ)": -62.2, "PBE0-D3(BJ)": -53.3, "r²SCAN-D4": -49.7, "range": "12.5 kJ/mol, 22% of their mean size", "signs": "agree"}, "entropy_at_298_K_J_mol_K": -232.7, "parting": ["Hf–C 2.46 Å, order 0.40; summed over that group's 5 donor atoms, 1.93", "H–O 0.97 Å, order 0.86"], "forming": ["Hf–O 2.31 Å, order 0.35", "H–C 3.41 Å, order 0.00"], "charge_on_the_first_reactants_atoms_e": -0.04}]}], "rates": {"°C": [100, 200, 300, 400], "log10_rate_constant_cm3_per_molecule_and_s": {"ωB97M-V": [-26.1, -24.5, -23.4, -22.6], "PW6B95-D3(BJ)": [-25.6, -24.1, -23.1, -22.3], "PBE0-D3(BJ)": [-25.2, -23.8, -22.8, -22.0], "r²SCAN-D4": [-23.9, -22.7, -21.9, -21.3], "range": [2.2, 1.8, 1.5, 1.3]}, "ωB97M-V_log10_chance_per_collision": [-16.4, -14.9, -13.8, -13.0], "ωB97M-V_limited_at_300_°C_by": "a saddle", "ωB97M-V_tunnelling_factor_at_the_highest_saddle": [3.0, 1.9, 1.6, 1.4]}, "doubts": ["Some of these results are doubtful; see the notes after them."], "notes_on_the_results": {"doubts": ["The highest saddle is also held by another of the model's groups (Hf–H 2.37 Å, order 0.18). Unless that is a neighbouring group of the site itself, a surface may not offer it, so the saddle may lie too low."]}, "run_times": ["search over shapes, conformers and spins, with the learned potential OrbMol-v2, 4 runs (11 to 17 atoms): 20 to 97 s each on 4 vCPUs (AMD EPYC, Intel Xeon).", "ωB97X-D3(BJ) relaxations and vibrations, and single points in four functionals, in PySCF, 2 runs (14 atoms): 922 to 1,043 s each on 8 vCPUs (AMD EPYC).", "ωB97X-D3(BJ) relaxations and vibrations, and single points in four functionals, in PySCF (17 atoms): 3,836 s on 16 vCPUs (AMD EPYC).", "ωB97X-D3(BJ) relaxations and vibrations, and single points in four functionals, in PySCF (11 atoms): 154 s on 4 vCPUs (AMD EPYC).", "search for a reaction's path, with the learned potential OrbMol-v2, 2 runs (28 atoms): 1,197 to 1,484 s each on 16 vCPUs (AMD EPYC).", "ωB97X-D3(BJ) saddle search and vibrations, and single points in four functionals, in PySCF (28 atoms): 4,719 s on 32 vCPUs (AMD EPYC).", "ωB97X-D3(BJ) relaxation of a complex, its vibrations, and single points in four functionals, in PySCF (28 atoms): 5,284 s on 32 vCPUs (AMD EPYC)."]}